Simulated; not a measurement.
{"series": "Adsorption of the disubstituted silanes, SiH2X2, on bare hexagonal La₂O₃(0001)", "what_changes": "the group X", "about": "These values are gathered from the members' own records, and the series may have further members that aren't given here. A pair of members is compared in the methods that have both. The methods disagree on it if two put it in opposite orders, each by more than any stated margin, and it's otherwise too close to tell if one is within that margin. Signs are counted likewise. A percentage is null where the mean size is within the margin. Agreement between methods doesn't show that they're right.", "quantities": [{"quantity": "adsorption energy, in eV", "methods_and_checks": ["Plane-wave PAW DFT, with one adsorbate in a periodic slab's cell. A learned potential proposed the poses, r²SCAN+rVV10 relaxed the best, and the other functionals took its lowest structure, which they relaxed again on metals and left as it was elsewhere, so another form may be lower in them. Each value is for the lowest structure found in which the adsorbate stays whole, counted from the clean slab and the free adsorbate, and is negative for binding. A member that reacted in every start, or in effect in its lowest structure, is missing. Reactions weren't searched for and no barrier was calculated, so a member with no remark on a lower product may be only metastable too. Members can also differ in their cell, as each one's coverage shows, and unlike surfaces in their slab's thickness and in how fully they're ended."], "members": [{"member": "SiH2Cl2", "note": "0.8 per nm²; Cl bonded to the surface's La at 3.02 Å; the search also met a lower product of a reaction, at -2.38 eV in r²SCAN+rVV10; its class is unchecked against measurements", "r²SCAN+rVV10": -1.34, "rev-vdW-DF2": -1.08, "RPBE-D3": -0.87, "HSE06-D3": -1.68, "ωB97M-V": -1.36}, {"member": "SiH2I2", "note": "0.8 per nm²; I bonded to the surface's La at 3.40 Å; the search also met a lower product of a reaction, at -2.78 eV in r²SCAN+rVV10; its class is unchecked against measurements", "r²SCAN+rVV10": -1.44, "rev-vdW-DF2": -1.14, "RPBE-D3": -1.01, "HSE06-D3": -1.92, "ωB97M-V": -1.44}, {"member": "SiH2(NEt2)2", "note": "0.6 per nm²; Si bonded to the surface's O at 1.69 Å; its class is unchecked against measurements", "r²SCAN+rVV10": -1.95, "rev-vdW-DF2": -1.53, "RPBE-D3": -1.51, "HSE06-D3": -2.48, "ωB97M-V": -2.05}, {"member": "SiH2(NHtBu)2", "note": "0.8 per nm²; Si bonded to the surface's O at 1.68 Å; its class is unchecked against measurements", "r²SCAN+rVV10": -1.75, "rev-vdW-DF2": -1.39, "RPBE-D3": -1.4, "HSE06-D3": -2.29, "ωB97M-V": -1.84}], "agreement": {"margin": 0.05, "all methods": {"on_each_member's_sign": {"agree": 4, "disagree": 0}, "on_each_pair's_order": {"agree": 6, "disagree": 0}}, "rev-vdW-DF2 against r²SCAN+rVV10": {"on_each_member's_sign": {"agree": 4, "disagree": 0}, "on_each_pair's_order": {"agree": 6, "disagree": 0}, "mean_difference": 0.335, "mean_absolute_difference_as_percent_of_the_mean_size": 20.7, "mean_absolute_difference_in_changes_between_members_as_percent_of_their_mean_size": 25.2}, "RPBE-D3 against r²SCAN+rVV10": {"on_each_member's_sign": {"agree": 4, "disagree": 0}, "on_each_pair's_order": {"agree": 6, "disagree": 0}, "mean_difference": 0.422, "mean_absolute_difference_as_percent_of_the_mean_size": 26.1, "mean_absolute_difference_in_changes_between_members_as_percent_of_their_mean_size": 17.3}, "HSE06-D3 against r²SCAN+rVV10": {"on_each_member's_sign": {"agree": 4, "disagree": 0}, "on_each_pair's_order": {"agree": 6, "disagree": 0}, "mean_difference": -0.472, "mean_absolute_difference_as_percent_of_the_mean_size": 29.2, "mean_absolute_difference_in_changes_between_members_as_percent_of_their_mean_size": 30.4}, "ωB97M-V against r²SCAN+rVV10": {"on_each_member's_sign": {"agree": 4, "disagree": 0}, "on_each_pair's_order": {"agree": 6, "disagree": 0}, "mean_difference": -0.0525, "mean_absolute_difference_as_percent_of_the_mean_size": 3.2, "mean_absolute_difference_in_changes_between_members_as_percent_of_their_mean_size": 17.3}}}]}